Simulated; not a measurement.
{"property": "local vibrational modes of a defect", "host": "β-Ga₂O₃", "formula": "Ga2O3", "defect": "Li on a site of Ga paired with an interstitial H", "symbol": "Li_Ga–H_i", "charge": "0", "space_group_of_the_host": "C2/m", "series": ["Local modes of an interstitial H paired with another defect, in β-Ga₂O₃", "Local modes of Li_Ga–H_i in β-Ga₂O₃, by charge", "Local modes of Li_Ga–H_i(0) across hosts"], "method": "Every value is calculated by DFT, and not measured, in the plane-wave PAW program VASP 6.6.1, and is in the meta-GGA r²SCAN unless it's under another method's name. The cell has 80 sites, on the lattice of r²SCAN in our DFT code, with one mean-value k-point, a cutoff of 500 eV and the PAW files Ga_d_GW, H_GW, Li_sv_GW and O_GW_new. Each run began with a rough one in PBEsol. The form and spin that it starts from were the lowest at this charge in HSE06, in a search of many sites, shapes and spins in our DFT code, on an earlier build, in which this charge is stable for some Fermi levels. That leaves out states whose carrier spreads into the host's bands. Such a search misses a lower form in about 4% of cases. r²SCAN relaxed that start, and moved each light atom (H#2 and Li#1) by ±0.02 Å along three axes. The other force constants began as the perfect supercell's in r²SCAN, with guessed springs for new bonds. Those that a local mode needs were then calculated, by further moves along it, until at least 95% of it lay along calculated moves. That analysis is by our own code. To compare methods, the screened hybrid HSE06 and the GGAs PBEsol and RPBE were each set to relax the defect in that cell, and to move it there along the highest of those modes, up to three (only the highest of a degenerate set), allowing for a small change in their shape. All keep that one lattice. Each method's own would change its values. A stretch's anharmonic levels solve Schrödinger's equation on r²SCAN's curve along that mode alone. That leaves out its coupling to bends, rotation and the neighbours' own motion, which matters most for H between two atoms or in a strong hydrogen bond. There is no dispersion term, spin–orbit coupling, temperature or zero-point expansion of the lattice.", "lab_check": "For modes of H, r²SCAN passed a check against 43 measured lines, mostly stretches, in Si, Ge, III–V and II–VI compounds and oxides. Taking the anharmonic fundamental where one is given, it was 3.3% off on average and 12% at worst, and its changes between defects in one host were 15% off, with the right sign in all 61 that were over 3%. Ten of those stretches have only a harmonic value, which was 5% too high on average. With the same anharmonic shifts, HSE06 was about 4% off (mostly too high), PBEsol 6% (mostly too low) and RPBE 3%. For modes of heavier atoms, r²SCAN passed a check against 45 measured lines in semiconductors, with none in an oxide. It found no mode for one. Its harmonic values of the rest were 2.0% off on average and 9% at worst, and its changes between defects in one host were 8% off, with the right sign in 269 of the 270 that were over 3%. HSE06 was about 2% off, and PBEsol and RPBE 3 to 4% too low. Over both H and heavier atoms, 45 isotope shifts were 4.6% off. Most of the measured lines were read in abstracts, reviews and tables, and no mode in a gap of the host's bands was among them.", "known_error": "In 95 defects in oxides, nitrides and other crystals with wide gaps, a cell of about twice this size changed local modes by 0.5% on average and 2.6% at most, but for one that relaxed otherwise. A 2×2×2 k-mesh changed those of about 120 defects by 0.2% on average and 3% at most. Harder PAW files at 950 eV changed 115 defects' modes by 0.5% on average and 7% at most. Moving every atom changed three defects' by at most 0.2%. A mode near a band's edge can count as local in one cell and not in another, and one can be missed if it's weakly localised, above all in a gap, or if it lies mostly on a displaced neighbour. Under 1,000 cm⁻¹ HSE06's values, which come from its forces, are now and then rough. ", "definitions": "A local mode here lies outside the perfect crystal's phonon bands (over 1% above their top, or in a gap and 2.5% clear of them), and has at least 30% of its kinetic energy on the light atoms and their neighbours. The defect's other atoms may have modes of their own, which are given apart, and only where they were calculated and lie over 2% above the bands. The point group is that of the atoms within about 3 Å of the defect, to 0.05 Å. Modes that it makes degenerate are given as one, at their mean, since the cell's shape and its k-points can split them, and can lower the point group too. Wavenumbers are harmonic unless they're called anharmonic, and are for each element's commonest isotope. Whether a mode shows in infrared absorption or Raman scattering isn't calculated. A light atom's force constants and own wavenumbers are with every other atom held, along its three principal axes, and aren't lines of a spectrum. Its quartiles are those of the wavenumbers among which its kinetic energy along that axis is shared once all atoms move. Inside the host's bands these are rough, since they rest mostly on the perfect crystal's force constants, and are no sharp lines. A small v is a vacancy.", "notes": ["In r²SCAN an empty level lies only 0.22 eV above a filled one of the same spin, which can soften its modes too much.", "PBEsol has no values, as by our test it relaxed to another structure, or put the unpaired electrons elsewhere.", "RPBE has no values, as by our test it relaxed to another structure, or put the unpaired electrons elsewhere."], "structure_in_r²SCAN": {"shape": "One Li lies on a 4-fold site of Ga, with 4 O at 1.79 to 2.00 Å and 1 H at 2.14 Å. One H lies between the sites, with 1 O at 0.97 Å. Those two atoms are 2.14 Å apart.", "point_group": "C1", "atoms_Å": {"Li#1": "0.000 0.000 0.000", "H#2": "-1.437 -0.040 -1.580", "O#3": "-0.532 -0.052 -1.928", "O#4": "0.998 1.486 0.126", "O#5": "0.949 -1.608 0.236", "O#6": "-1.477 -0.067 1.168", "O#7": "-2.925 1.441 -0.782", "O#8": "0.377 -1.589 2.664"}, "largest_force_left_eV/Å": 0.008}, "electrons_in_r²SCAN": {"net_spin_μB": 1, "moments_in_the_atoms'_spheres_μB": {"O#5": 0.6, "O#8": 0.19}, "least_gap_within_one_spin_at_the_k_point_eV": 0.22, "energies_of_other_net_spins_above_it_unrelaxed_eV": {"3 μB": 3.85}}, "top_of_the_host's_phonon_bands_in_r²SCAN": "809 cm⁻¹, from the force constants of a perfect cell of 170 sites. Those lack the long-range field of the longest longitudinal optical waves, which may lie higher, or in a gap. Without that field a gap among the optical bands can also close, and a mode in it then isn't listed.", "local_modes": [{"r²SCAN_wavenumber_cm⁻¹": 3661, "degeneracy": 1, "lies": "353% above the host's phonon bands", "motion": "It mainly stretches O#3–H#2.", "shares_of_its_kinetic_energy": {"H#2": 0.94, "O#3": 0.06}, "moves_for_a_longest_of_1": {"H#2": "-0.94 0.01 0.35", "O#3": "0.06 0.00 -0.02"}, "changes_of_bonds_with_those_moves": {"H#2–O#3": 1.06, "Li#1–H#2": 0.37}, "isotopes_in_r²SCAN": [{"change": "D in place of H at H#2", "wavenumber_cm⁻¹": 2664, "shift_cm⁻¹": -997.3, "ratio_of_H's_to_D's": 1.374}, {"change": "¹⁸O in place of ¹⁶O at O#3", "wavenumber_cm⁻¹": 3650, "shift_cm⁻¹": -11.7}], "anharmonic_in_r²SCAN": {"fundamental_cm⁻¹": 3489, "change_from_the_harmonic_%": -4.7, "first_overtone_cm⁻¹": 6798, "fundamental_with_D_cm⁻¹": 2573, "ratio_of_H's_to_D's": 1.356, "change_in_O#3–H#2_in_Å_and_energy_in_eV": ["-0.251 2.922", "-0.125 0.503", "0.000 0.000", "0.125 0.277", "0.251 0.851", "0.376 1.489", "0.502 2.084"]}, "by_method_cm⁻¹": {"r²SCAN": 3661, "HSE06": 3744}, "methods'_range_as_%_of_their_mean": 2.2}, {"r²SCAN_wavenumber_cm⁻¹": 849, "degeneracy": 1, "lies": "5% above the host's phonon bands, but so near them that the longest longitudinal optical waves, which the cell lacks, may reach it", "motion": "H#2 moves across its bond to O#3: a bend, or wag.", "shares_of_its_kinetic_energy": {"H#2": 0.83, "Li#1": 0.06}, "moves_for_a_longest_of_1": {"Li#1": "0.09 0.02 0.03", "H#2": "-0.34 0.01 -0.94"}, "changes_of_bonds_with_those_moves": {"Li#1–H#2": 1.01}, "isotopes_in_r²SCAN": [{"change": "D in place of H at H#2", "no_value": "It then mixes with other modes, or no longer counts as local."}, {"change": "⁶Li in place of ⁷Li at Li#1", "wavenumber_cm⁻¹": 854, "shift_cm⁻¹": 4.7}], "by_method_cm⁻¹": {"r²SCAN": 849, "HSE06": 854}, "methods'_range_as_%_of_their_mean": 0.6}], "light_atoms_in_r²SCAN": [{"atom": "H#2", "neighbours_Å": {"O#3": 0.97}, "nearest_N_O_or_F_that_it_faces": "O#7, at 2.25 Å from it and 3.04 Å from O#3, with an angle of 139° at the H", "principal_axes": [{"axis": "-0.94 0.01 0.35", "force_constant_eV/Å²": 46.9, "own_wavenumber_cm⁻¹": 3556, "quartiles_cm⁻¹": [3660, 3660, 3660]}, {"axis": "0.35 -0.01 0.94", "force_constant_eV/Å²": 2.47, "own_wavenumber_cm⁻¹": 816, "quartiles_cm⁻¹": [850, 850, 850]}, {"axis": "-0.01 -1.00 -0.01", "force_constant_eV/Å²": 1.76, "own_wavenumber_cm⁻¹": 689, "quartiles_cm⁻¹": [590, 760, 780]}], "harmonic_zero_point_energy_saved_by_D_meV": 89}, {"atom": "Li#1", "neighbours_Å": {"O#4": 1.795, "O#5": 1.882, "O#6": 1.884, "O#3": 2.001, "H#2": 2.136}, "principal_axes": [{"axis": "-0.40 -0.92 0.04", "force_constant_eV/Å²": 9.75, "own_wavenumber_cm⁻¹": 615, "quartiles_cm⁻¹": [470, 680, 700]}, {"axis": "-0.91 0.40 0.10", "force_constant_eV/Å²": 6.58, "own_wavenumber_cm⁻¹": 505, "quartiles_cm⁻¹": [370, 530, 580]}, {"axis": "0.11 -0.01 0.99", "force_constant_eV/Å²": 4.35, "own_wavenumber_cm⁻¹": 411, "quartiles_cm⁻¹": [350, 390, 430]}]}], "bonds_by_method_Å": {"H#2–O#3": {"r²SCAN": 0.97, "HSE06": 0.965}, "H#2···O#7": {"r²SCAN": 2.246, "HSE06": 2.281}, "Li#1–O#4": {"r²SCAN": 1.795, "HSE06": 1.793}}, "host_crystal": {"primitive_cell_Å": ["0.0000 3.0398 0.0000", "-1.3888 0.0000 5.6410", "6.1283 -1.5199 0.0022"], "supercell_matrices": {"80 sites": [[-1, 1, -1], [2, 0, -1], [-3, -1, -1]]}}, "run_times": ["r²SCAN relaxation, force constants and local modes, in VASP, in the small cell (81 atoms): 7,788 s on 16 vCPUs (AMD EPYC).", "HSE06 relaxation and displacements, in VASP, in the small cell (81 atoms): 8,427 s on 32 vCPUs (AMD EPYC).", "PBEsol relaxation and displacements, in VASP, in the small cell (81 atoms): 2,270 s on 16 vCPUs (AMD EPYC).", "RPBE relaxation and displacements, in VASP, in the small cell (81 atoms): 3,457 s on 16 vCPUs (Intel Xeon).", "r²SCAN single point at another spin, in VASP, in the small cell (81 atoms): 224 s on 16 vCPUs (Intel Xeon)."]}